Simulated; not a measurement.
{"film": "amorphous InGaZnO₄ (cooled at 3 K/ps)", "defect": "an added H₂ molecule", "series": "H₂ molecules in amorphous InGaZnO₄ (cooled at 3 K/ps), from site to site", "method": "Plane-wave PAW DFT in our DFT code, at the one k-point (¼, ¼, ¼) and at the film's own fixed lattice. r²SCAN found the structures, with the middle of a smooth cutoff at 330 eV in the searches and then at 540 eV. HSE06, DD-PBE0 and HISS are single points at those structures, at 510 eV. DD-PBE0 has 1/ε∞ = 0.275 of exact exchange, by the film's calculated ε∞, and HISS is a double range-separated hybrid. An even number of electrons was relaxed without spin, and then tested for a lower magnetic state in r²SCAN, but in the hybrids only at saddles with a narrow gap. \"HSE06, relaxed\" is no single point, but has each structure converged again in HSE06. At each charge DFT relaxed starting structures about the site, and for a full shell that stayed there a learned potential proposed more. The lowest form at the site was taken, which needn't be the lowest in the cell. Where hops were searched, it then settled, step by step, into any lower minimum that it reaches with its electrons kept, either over less than 0.2 eV or, if that minimum is no hop away, by a way no higher than its lowest hop. Values are for the settled form unless they say otherwise. Only intact H₂ was searched, and a split pair may lie lower. Its turning is treated as a harmonic vibration, which is crude in a wide void. A hop moves an O or H by over 1.5 Å to another site, or changes what an H is bonded to. It keeps any trapped electrons at every minimum and saddle on its way, and in r²SCAN has a barrier back of at least 0.15 eV. Its barrier is r²SCAN's highest saddle over the start, with no zero-point energy or correction for images. Where it has several, those within 0.1 eV of that one were tested too, and some lower ones, as where its prefactor is large. Its rate adds the waiting time over any of them that lengthens the wait by a quarter or more in some method. An untested one may still be the slowest. A rate is along that one way, and counts no time in any minimum but the start. A hop's end may fall further. A single hop may be undone, so these aren't the activation energies of diffusion. Climbing-image nudged elastic bands (NEBs) ran towards the likeliest neighbouring minima. A saddle was sought at each hump, and any that converged was relaxed down both sides, until saddles, or NEBs with no hump, joined the two ends, or a few rounds had run. The lowest hops found are given, with each sort of end in turn. Rates are from harmonic transition-state theory with quantum modes and no thermal expansion, times Skodje and Truhlar's tunnelling factor for a parabolic barrier. A prefactor is one saddle's rate divided by exp(−barrier/kT), so it includes the zero-point energy, which the barrier leaves out. Every method's rate has r²SCAN's prefactor, in which any other mode within 15 cm⁻¹ of zero counts as 15. The modes are the whole cell's, at the lower cutoff. Structures and charges are r²SCAN's. In, Ga and Zn count as bonded to O within 2.65, 2.35 and 2.5 Å, and to H within 2.45, 2.2 and 2.25. A bond to O is broken or made if it passes that by 0.15 Å on both sides. Coordinates are in Å from the O, the vacant site, the H or the middle of two H.", "film's_making": "The film is modelled by 8 cubic, periodic and stoichiometric cells of 168 atoms, with no surface and no hydrogen of their own. A learned potential cooled each from a melt, at 3 K/ps from 1,900 to 700 K, at no pressure. r²SCAN relaxed the cells to zero pressure, though a cube keeps a shear stress of about 1 GPa, and aged them: it put a vacancy (neutral, and +2) or a proton at each O, or a hydride beside each metal atom, relaxed, undid that and relaxed again, and kept any form that was over 0.04 eV lower with no O–O or metal–metal bond. A wider search can still find lower ones. A sputtered or ALD film isn't made so, and its structure may differ.", "known_errors": "At 34 sites r²SCAN's search was repeated with twice the effort and another seed. Of their 50 lowest barriers, 37 stayed within 0.05 eV. The rest moved by a median of 24%, and three several-fold, mostly as the defect began in another form. At the full cutoff and with opposite finite differences, 12 hops' r²SCAN prefactors moved by 0.08 of a decade (root mean square; 20%), but the harmonic approximation itself wasn't tested. Converged again in cells eight times as large, in r²SCAN at the lower cutoff, 61 barriers moved by 0.10 eV (root mean square; 12% of their mean), and most where the defect rearranges the film widely. Nine more had saddles whose filled level lay over r²SCAN's conduction edge or within 0.3 eV of it, and at least four of those ionised. Even with their electrons kept at the defect, the nine fell by 25% on average (17% in HSE06 at those structures), and two by over 75%. At the same structures, 31 r²SCAN barriers differed in VASP by 0.05 eV (root mean square; 6%). Against the RPA at the same structures, 36 barriers of defects with H were on average 12% lower in r²SCAN, and 7 to 8% in HSE06 and DD-PBE0, while HISS's scattered by 12%. For 24 of bare vacancies, the root mean square difference was 5% in HSE06 and DD-PBE0, 10% in r²SCAN and 14% in HISS.", "lab_check": "We found no measured barrier or rate that is known to be this defect's, so these values are unchecked. Models of films' anneals and transistors' drift that were built on like calculations have missed their tests against measurements.", "cell": {"atoms": "In24 Ga24 Zn24 O96", "side_Å": 12.86, "film's_density_g/cm³": 5.88}, "site": "cell 1, site 96, an O that was chosen beside its cell's widest void", "charges": [{"charge": "0", "start": {"hydrogen_is": "H₂", "hydrogen": [{"nearest_O_Å": 2.321, "other_H_Å": 0.752, "Bader_charge_e": 0.01}, {"nearest_O_Å": 2.167, "other_H_Å": 0.752, "Bader_charge_e": -0.03}]}, "search": "33 relaxations at neighbouring places, 32 NEBs and 38 saddles", "hops": [{"hop": "from H₂ to one H on metal and a hydroxyl", "saddles_on_the_way": 1, "H_moves_Å": [1.41, 0.99], "film's_change": {"furthest_move": "O by 0.31 Å"}, "saddle": {"its_unstable_mode_moves_most": "H", "hydrogen": [{"nearest_O_Å": 1.313, "next_O_Å": 2.67, "between_those_O_Å": 3.03, "nearest_O's_metals": "Zn at 1.93 Å (4 O), Zn at 1.95 Å (4 O), In at 2.15 Å (5 O)", "its_metals": "In at 2.36 Å (5 O)", "other_H_Å": 0.924, "Bader_charge_e": 0.36}, {"nearest_O_Å": 2.236, "its_metals": "In at 1.99 Å (5 O)", "other_H_Å": 0.924, "Bader_charge_e": -0.37}], "atoms_within_3.5_Å_of_the_moving_H_xyz": "H 0.00 0.00 0.00; H 0.70 -0.01 0.60; O -0.99 -0.02 -0.86; In 1.01 -1.97 0.80; Zn -0.60 -1.77 -1.64; Zn -1.03 1.77 -1.59; O 1.41 -1.79 -1.39; In -2.68 0.34 0.41; O -1.65 1.47 1.82; O 2.65 1.00 -0.89; O -0.74 -2.94 -0.03; O 0.31 -1.32 2.71; Zn -0.50 0.46 3.11; Zn 2.38 -0.45 -2.36; O -2.76 -1.24 1.70", "imaginary_wavenumber_cm⁻¹": 621}, "end": {"hydrogen_is": "one H on metal and a hydroxyl", "hydrogen": [{"nearest_O_Å": 1.019, "next_O_Å": 2.74, "between_those_O_Å": 3.05, "nearest_O's_metals": "Zn at 1.98 Å (4 O), Zn at 2.03 Å (4 O), In at 2.23 Å (5 O)", "other_H_Å": 1.332, "Bader_charge_e": 0.55}, {"nearest_O_Å": 2.349, "its_metals": "In at 1.84 Å (5 O)", "other_H_Å": 1.332, "Bader_charge_e": -0.44}]}, "end_over_the_start_eV": {"r²SCAN": 0.09, "HSE06": 0.02, "DD-PBE0": 0.02, "HISS": 0.09, "HSE06, relaxed": 0.01}, "barrier_eV": {"r²SCAN": 0.24, "HSE06": 0.24, "DD-PBE0": 0.25, "HISS": 0.33, "HSE06, relaxed": 0.24}, "barrier's_range_across_methods": {"eV": 0.09, "percent_of_their_mean": 36}, "zero-point_change_eV": -0.02, "rates": {"100 °C": {"prefactor_THz": 4.0, "log10_of_the_rate_per_second": {"r²SCAN": 9.4, "HSE06": 9.3, "DD-PBE0": 9.2, "HISS": 8.1, "HSE06, relaxed": 9.4}, "range_in_decades": 1.3, "H's_rate_over_D's": 2.1}, "250 °C": {"prefactor_THz": 2.4, "log10_of_the_rate_per_second": {"r²SCAN": 10.1, "HSE06": 10.1, "DD-PBE0": 9.9, "HISS": 9.2, "HSE06, relaxed": 10.1}, "range_in_decades": 0.9, "H's_rate_over_D's": 2.0}, "400 °C": {"prefactor_THz": 1.8, "log10_of_the_rate_per_second": {"r²SCAN": 10.5, "HSE06": 10.4, "DD-PBE0": 10.3, "HISS": 9.8, "HSE06, relaxed": 10.4}, "range_in_decades": 0.7, "H's_rate_over_D's": 1.9}}}, {"hop": "from H₂ to one H on metal and a hydroxyl", "saddles_on_the_way": 1, "H_moves_Å": [1.0, 1.21], "film's_change": {"furthest_move": "Zn by 0.28 Å"}, "saddle": {"its_unstable_mode_moves_most": "H", "hydrogen": [{"nearest_O_Å": 2.248, "its_metals": "In at 2.03 Å (5 O)", "other_H_Å": 0.915, "Bader_charge_e": -0.36}, {"nearest_O_Å": 1.334, "next_O_Å": 2.52, "between_those_O_Å": 2.91, "nearest_O's_metals": "Ga at 1.87 Å (4 O), Zn at 2.02 Å (4 O), Zn at 2.03 Å (4 O)", "its_metals": "In at 2.37 Å (5 O)", "other_H_Å": 0.915, "Bader_charge_e": 0.35}], "atoms_within_3.5_Å_of_the_moving_H_xyz": "H 0.00 0.00 0.00; H 0.12 -0.35 -0.84; O -0.24 0.56 1.19; Zn -2.01 -0.43 1.17; In 2.12 -0.14 -1.04; Zn 0.01 2.42 0.44; O -1.16 -2.15 0.63; Ga 1.33 0.32 2.18; O 1.70 1.90 -0.39; O 2.61 -0.56 1.05; O 1.63 -2.48 -0.58; In -0.39 -2.88 -1.20; O -3.08 0.59 -0.12; In 1.49 -2.47 1.57; O 1.35 0.17 -3.01; O 0.88 -1.21 3.13", "imaginary_wavenumber_cm⁻¹": 643}, "end": {"hydrogen_is": "one H on metal and a hydroxyl", "hydrogen": [{"nearest_O_Å": 2.465, "its_metals": "In at 1.88 Å (5 O), In at 2.24 Å (5 O)", "other_H_Å": 1.47, "Bader_charge_e": -0.45}, {"nearest_O_Å": 0.995, "next_O_Å": 2.48, "between_those_O_Å": 2.88, "nearest_O's_metals": "Ga at 1.93 Å (4 O), Zn at 2.10 Å (4 O), Zn at 2.20 Å (4 O)", "other_H_Å": 1.47, "Bader_charge_e": 0.55}]}, "end_over_the_start_eV": {"r²SCAN": 0.06, "HSE06": -0.06, "DD-PBE0": -0.08, "HISS": -0.05, "HSE06, relaxed": -0.07}, "barrier_eV": {"r²SCAN": 0.34, "HSE06": 0.34, "DD-PBE0": 0.34, "HISS": 0.42, "HSE06, relaxed": 0.33}, "barrier's_range_across_methods": {"eV": 0.09, "percent_of_their_mean": 24}, "zero-point_change_eV": -0.01, "rates": {"100 °C": {"prefactor_THz": 3.4, "log10_of_the_rate_per_second": {"r²SCAN": 7.9, "HSE06": 8.0, "DD-PBE0": 7.9, "HISS": 6.9, "HSE06, relaxed": 8.0}, "range_in_decades": 1.2, "H's_rate_over_D's": 2.1}, "250 °C": {"prefactor_THz": 2.1, "log10_of_the_rate_per_second": {"r²SCAN": 9.0, "HSE06": 9.1, "DD-PBE0": 9.0, "HISS": 8.3, "HSE06, relaxed": 9.1}, "range_in_decades": 0.8, "H's_rate_over_D's": 2.0}, "400 °C": {"prefactor_THz": 1.5, "log10_of_the_rate_per_second": {"r²SCAN": 9.6, "HSE06": 9.7, "DD-PBE0": 9.6, "HISS": 9.0, "HSE06, relaxed": 9.7}, "range_in_decades": 0.6, "H's_rate_over_D's": 1.9}}}, {"hop": "H₂ moves to another place", "saddles_on_the_way": 2, "H_moves_Å": [3.85, 3.44], "film's_change": {"furthest_move": "O by 1.12 Å", "move_over_0.5_Å": "4 O, 1 Zn and 1 In", "bonds_broken": "1 In–O, 2 Ga–O and 1 Zn–O", "bonds_made": "4 In–O and 1 Ga–O"}, "saddle": {"its_unstable_mode_moves_most": "H", "hydrogen": [{"nearest_O_Å": 2.113, "its_metals": "Zn at 1.83 Å (4 O)", "other_H_Å": 0.77, "Bader_charge_e": -0.18}, {"nearest_O_Å": 1.678, "its_metals": "Zn at 2.16 Å (4 O)", "other_H_Å": 0.77, "Bader_charge_e": 0.18}], "atoms_within_3.5_Å_of_the_moving_H_xyz": "H 0.00 0.00 0.00; H 0.70 -0.20 0.25; Zn -1.10 -1.37 0.48; O -2.06 0.10 -0.44; O 2.34 0.17 0.23; Ga -1.55 1.79 0.03; Zn 1.70 1.98 -0.12; O -0.05 2.60 -0.65; O 0.29 -2.72 0.27; O -1.32 1.79 1.88; O -2.14 -1.36 2.10; O -0.85 -1.50 -2.95", "imaginary_wavenumber_cm⁻¹": 352}, "end": {"hydrogen_is": "H₂", "hydrogen": [{"nearest_O_Å": 2.365, "its_metals": "Zn at 2.17 Å (4 O)", "other_H_Å": 0.751, "Bader_charge_e": -0.06}, {"nearest_O_Å": 2.231, "other_H_Å": 0.751, "Bader_charge_e": 0.07}]}, "end_over_the_start_eV": {"r²SCAN": 0.07, "HSE06": 0.1, "DD-PBE0": 0.09, "HISS": 0.09, "HSE06, relaxed": 0.1}, "barrier_eV": {"r²SCAN": 0.79, "HSE06": 0.77, "DD-PBE0": 0.75, "HISS": 0.72, "HSE06, relaxed": 0.76}, "barrier's_range_across_methods": {"eV": 0.07, "percent_of_their_mean": 9}, "zero-point_change_eV": 0.05, "rates": {"100 °C": {"prefactor_THz": 0.66, "log10_of_the_rate_per_second": {"r²SCAN": 1.2, "HSE06": 1.4, "DD-PBE0": 1.6, "HISS": 2.1, "HSE06, relaxed": 1.5}, "range_in_decades": 0.9, "H's_rate_over_D's": 1.3}, "250 °C": {"prefactor_THz": 0.84, "log10_of_the_rate_per_second": {"r²SCAN": 4.3, "HSE06": 4.5, "DD-PBE0": 4.7, "HISS": 5.0, "HSE06, relaxed": 4.6}, "range_in_decades": 0.7, "H's_rate_over_D's": 1.4}, "400 °C": {"prefactor_THz": 0.91, "log10_of_the_rate_per_second": {"r²SCAN": 6.1, "HSE06": 6.2, "DD-PBE0": 6.3, "HISS": 6.6, "HSE06, relaxed": 6.2}, "range_in_decades": 0.5, "H's_rate_over_D's": 1.4}}}]}], "note_on_the_runs": "A run of rough relaxations has up to four, with the time of all and the steps of the longest.", "run_times": ["rough r²SCAN relaxations of a search, in our DFT code, 9 runs (170 atoms): 130 to 536 s each on 8 vCPUs (AMD EPYC).", "rough r²SCAN bands, with their saddles and descents, in our DFT code, 32 runs (170 atoms): 123 to 2,454 s each on 8 vCPUs (AMD EPYC).", "r²SCAN saddle search and single point, in our DFT code, 3 runs (170 atoms): 254 to 284 s each on 8 vCPUs (AMD EPYC).", "single points in HSE06, DD-PBE0, HISS, with the search for lower states, in our DFT code, 6 runs (170 atoms): 37 to 45 s each on one H200.", "HSE06 saddle search and single point, in our DFT code, 3 runs (170 atoms): 31 to 45 s each on one H200.", "r²SCAN relaxation and single point, in our DFT code, 3 runs (170 atoms): 228 to 256 s each on 8 vCPUs (AMD EPYC, Intel Xeon).", "HSE06 relaxation and single point, in our DFT code, 3 runs (170 atoms): 24 to 26 s each on one H200.", "the whole cell's rough r²SCAN force constants, by finite differences, in our DFT code, 4 runs (170 atoms): 174 to 194 s each on one H200."]}